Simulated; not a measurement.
{"film": "amorphous In–Zn oxide (In:Zn = 1:1)", "defect": "one added Cl", "series": "Added Cl atoms in amorphous In–Zn oxide (In:Zn = 1:1), from site to site", "method": "Plane-wave PAW DFT in our DFT code, at the one k-point (¼, ¼, ¼) and at the film's own fixed lattice. r²SCAN found the structures, with the middle of a smooth cutoff at 330 eV in the searches and then at 540 eV. HSE06, DD-PBE0 and HISS are single points at those structures, at 510 eV. DD-PBE0 has 1/ε∞ = 0.248 of exact exchange, by the film's calculated ε∞, and HISS is a double range-separated hybrid. An even number of electrons was relaxed without spin, and then tested for a lower magnetic state in r²SCAN, but not in the hybrids. \"HSE06, relaxed\" is no single point, but has each structure converged again in HSE06. At each charge DFT relaxed starting structures about the site. Where a first round of those gave a form of the wanted sort, with an even number of electrons, a learned potential proposed more. The lowest form of that sort was taken, which needn't be the lowest in the cell. Where hops were searched, it then settled, step by step, into any lower minimum that it reaches with its charge kept, either over less than 0.2 eV or, if that minimum is no hop away, by a way no higher than its lowest hop. The film wasn't annealed about it. Only the ion Cl⁻ was searched, between the film's atoms or in the place of an O that it pushes out. The first starts lay within about 3.5 Å of the chosen O, and were followed wherever they relaxed to. A hop moves the defect by over 1.5 Å, or changes which anions are bonded to each other. It keeps its charge all the way, and in r²SCAN has a barrier back of at least 0.15 eV. Ways on which the charge leaves for a band weren't aimed at, and don't count. A move of under 2.5 Å counts only if the ion both loses a metal and gains one. Changing places with an O was hardly searched. A hop may only cross the void that it's in, and leaving that can take several times as much, so the lowest doesn't show how mobile it is. A hop's barrier is r²SCAN's highest saddle over the start, with no zero-point energy or correction for images. Where it has several, those within 0.1 eV of that one were tested too, and some lower ones, as where its prefactor is large. Its rate adds the waiting time over any of them that lengthens the wait by a quarter or more in some method. An untested one may still be the slowest. A rate is along that one way, and counts no time in any minimum but the start. A hop's end may fall further. A single hop may be undone, so these aren't the activation energies of diffusion. Climbing-image nudged elastic bands (NEBs) ran towards the likeliest neighbouring minima. A saddle was sought at each hump, and any that converged was relaxed down both sides, until saddles, or NEBs with no hump, joined the two ends, or a few rounds had run. The lowest hops found are given, with each sort of end in turn. Rates are from harmonic transition-state theory with quantum modes and no thermal expansion, times Skodje and Truhlar's tunnelling factor for a parabolic barrier. A prefactor is one saddle's rate divided by exp(−barrier/kT), so it includes the zero-point energy, which the barrier leaves out. Every method's rate has r²SCAN's prefactor, in which any other mode within 15 cm⁻¹ of zero counts as 15. The modes are the whole cell's, at the lower cutoff. Structures and charges are r²SCAN's. A way that was still unjoined after a few rounds of NEBs was dropped, unless those put it under every joined hop, in which case more were run. In, Ga and Zn count as bonded to O, F or N within 2.65, 2.35 and 2.5 Å, and to Cl within 0.35 more. Two anions are bonded within 2.1 Å, or 2.3 with Cl. A metal's count of O leaves out an added O₂. Its bond to O is broken or made if it passes that length by 0.15 Å on both sides.", "film's_making": "The film is modelled by 7 cubic, periodic and stoichiometric cells of 162 atoms, with no surface and no hydrogen of their own. A learned potential cooled each from a melt, at 10 K/ps from 1,900 to 700 K, at no pressure. 5 more of this film's cells were dropped for beginning to crystallise. r²SCAN relaxed the cells to zero pressure, though a cube keeps a shear stress of about 1 GPa, and aged them: it put a vacancy (neutral, and +2) or a proton at each O, or a hydride beside each metal atom, relaxed, undid that and relaxed again, and kept any form that was over 0.04 eV lower with no O–O or metal–metal bond. A wider search can still find lower ones. A sputtered or ALD film isn't made so, and its structure may differ.", "known_errors": "At 14 sites of seven such defects in two compositions, r²SCAN's search was repeated with about twice the starts and paths. Two, of F and Cl in an O's place, found lower starts and hadn't ended. Of the others' 14 lowest barriers, eight stayed within 0.05 eV, and six fell, by 3 to 23%, so a lower hop is often missed. Converged again in cells four times as large, in r²SCAN at the lower cutoff, 13 barriers moved by 0.06 eV (root mean square; 4% of their mean), and one of them by about 20%. Another, which moves 26 atoms, didn't converge there. At the same structures, 94 r²SCAN barriers, none of them O₂'s, differed in VASP by 0.05 eV (root mean square; 4% of their mean), and the oxide ion's by 9%. Against the RPA at the same structures, 131 barriers of F, Cl, N₂ and the oxide ion differed by 8% in r²SCAN, 4% in HSE06, 5% in DD-PBE0 and 14% in HISS (root mean squares, over their mean of 1.3 eV). These defects' prefactors weren't tested, and nor was the harmonic approximation.", "lab_check": "We know of no measured barrier or rate that is surely this defect's, so these values are unchecked.", "cell": {"atoms": "In36 Zn36 O90", "side_Å": 12.78, "film's_density_g/cm³": 6.32}, "site": "cell 6, site 82, an O that was chosen at random, apart from its cell's others", "charges": [{"charge": "−1", "start": {"it_is": "a chloride ion", "its_anions": [{"atom": "Cl", "its_metals_(and_how_many_O_each_has)": "Zn at 2.36 Å (4 O), Zn at 2.51 Å (4 O), Zn at 2.69 Å (4 O)", "Bader_charge_e": -0.69}]}, "search": "42 relaxations at neighbouring places, 48 NEBs and 33 saddles, some of which may be the same", "hops": [{"hop": "Cl moves to another place", "its_move_Å": 1.72, "its_metals": {"kept": "Zn", "lost": "Zn2", "gained": "InZn"}, "saddles_on_the_way": 2, "at_the_highest": "a rearrangement on the way", "film's_change": {"furthest_move": "O by 3.33 Å", "move_over_0.5_Å": "8 O, 1 Cl, 3 Zn and 1 In", "bonds_broken": "4 In–O and 5 Zn–O", "bonds_made": "3 In–O and 5 Zn–O"}, "saddle": {"its_unstable_mode_moves_most": "O", "its_anions": [{"atom": "Cl", "its_metals_(and_how_many_O_each_has)": "Zn at 2.27 Å (4 O), Zn at 2.69 Å (4 O), In at 2.73 Å (4 O)", "Bader_charge_e": -0.68}], "moving_O's_metals": "Zn at 1.85 Å (3 O), Zn at 1.89 Å (5 O), Zn at 2.02 Å (5 O), Zn at 2.39 Å (4 O)", "atoms_within_3.5_Å_of_the_moving_O_xyz": "O 0.00 0.00 0.00; Zn 1.80 0.40 -0.18; Zn -0.99 -1.49 0.60; Zn -1.12 1.09 -1.29; Zn -0.61 1.21 1.98; O -1.22 2.28 0.42; O -1.14 -1.96 -1.54; O -2.03 -0.17 1.99; O 1.71 2.26 -0.84; O 0.51 -2.45 1.76; O -0.03 0.67 -3.00; O 2.92 -1.07 0.20; O -3.00 0.30 -0.98; In 0.37 -1.41 -2.93; Cl 1.40 2.23 2.15", "imaginary_wavenumber_cm⁻¹": 73}, "end": {"it_is": "a chloride ion", "its_anions": [{"atom": "Cl", "its_metals_(and_how_many_O_each_has)": "Zn at 2.24 Å (3 O), Zn at 2.47 Å (3 O), In at 2.68 Å (4 O)", "Bader_charge_e": -0.67}]}, "end_over_the_start_eV": {"r²SCAN": 1.01, "HSE06": 1.16, "DD-PBE0": 1.16, "HISS": 1.27, "HSE06, relaxed": 1.16}, "barrier_eV": {"r²SCAN": 1.51, "HSE06": 1.65, "DD-PBE0": 1.65, "HISS": 1.8, "HSE06, relaxed": 1.64}, "barrier's_range_across_methods": {"eV": 0.29, "percent_of_their_mean": 18}, "zero-point_change_eV": -0.05, "rates": {"100 °C": {"prefactor_THz": 140.0, "log10_of_the_rate_per_second": {"r²SCAN": -6.3, "HSE06": -8.2, "DD-PBE0": -8.2, "HISS": -10.2, "HSE06, relaxed": -8.1}, "range_in_decades": 3.9}, "250 °C": {"prefactor_THz": 120.0, "log10_of_the_rate_per_second": {"r²SCAN": -0.5, "HSE06": -1.8, "DD-PBE0": -1.8, "HISS": -3.3, "HSE06, relaxed": -1.7}, "range_in_decades": 2.8}, "400 °C": {"prefactor_THz": 120.0, "log10_of_the_rate_per_second": {"r²SCAN": 2.8, "HSE06": 1.7, "DD-PBE0": 1.7, "HISS": 0.6, "HSE06, relaxed": 1.8}, "range_in_decades": 2.2}}, "notes": ["Much of the cell rearranges on the way, so its barrier and prefactor may depend strongly on the cell's size."]}], "barriers_of_the_other_hops_that_were_found,_in_r²SCAN_at_the_lower_cutoff_eV": [1.92, 1.94, 2.0, 2.62, 2.72, 2.76], "notes": ["While its hops were searched, it settled 0.21 eV under the first search's lowest form, in r²SCAN, and they start from there."]}], "note_on_the_runs": "A run of rough relaxations has up to four, with the time of all and the steps of the longest.", "run_times": ["rough r²SCAN relaxations of a search, in our DFT code, 12 runs (163 atoms): 108 to 1,323 s each on 4 vCPUs (AMD EPYC, Intel Xeon).", "rough r²SCAN bands, with their saddles and descents, in our DFT code, 48 runs (163 atoms): 145 to 10,482 s each on 4 vCPUs (AMD EPYC, Intel Xeon).", "r²SCAN saddle search and single point, in our DFT code (163 atoms): 614 s on 8 vCPUs (Intel Xeon).", "single points in HSE06, DD-PBE0, HISS, with the search for lower states, in our DFT code, 3 runs (163 atoms): 39 to 47 s each on one H100.", "HSE06 saddle search and single point, in our DFT code (163 atoms): 34 s on one H100.", "r²SCAN relaxation and single point, in our DFT code, 2 runs (163 atoms): 489 to 518 s each on 8 vCPUs (Intel Xeon).", "HSE06 relaxation and single point, in our DFT code, 2 runs (163 atoms): 25 to 26 s each on one H100.", "the whole cell's rough r²SCAN force constants, by finite differences, in our DFT code, 3 runs (163 atoms): 169 to 192 s each on one H100."]}